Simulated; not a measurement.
{"formula": "Ra2CeAg5S6", "space_group": "C2/m", "property": "Bader charges", "method": {"name": "r²SCAN, with Bader's analysis of the density", "program": "our DFT code", "known_error": "In our tests on over 100 crystals, our DFT code's and VASP's mean charges of an element differed by 0.01 e in the median, and by about 0.3 e at most, in perchlorates, where our DFT code's match a calculation with all the electrons."}, "notes": ["Sites are numbered by element in the order of the structure's list, and are given only where an element's atoms differ by 0.05 e or more.", "A Bader charge is not an oxidation state: in a salt it's usually smaller, and in an alloy it also counts how the atoms share the space.", "Our own script averages the atoms' charges, and gives any maximum of the density on a bond between two like atoms of a non-metal or metalloid to those atoms.", "The values leave out spin–orbit coupling.", "The remaining notes are on the crystal's structure and ground state.", "Nearly all the compounds of Ra from which the hull is built are copies of like elements' compounds, so a missing competing phase is likelier than usual.", "r²SCAN leaves the 4f electron of trivalent Ce at the Fermi level, which can make an insulator a metal. A partly filled 4f shell has several states in r²SCAN, and a calculation can end in one that is up to 0.1 eV per atom above the lowest.", "r²SCAN can choose the wrong magnetic order, or give one to a crystal that really has none."], "caution": "The crystal's structure or ground state is in some doubt; see the notes after the results.", "values": {"mean_charges_e": {"Ag": 0.33, "Ra": 1.53, "Ce": 1.86, "S": -1.09}, "charges_of_unlike_sites_e": {"Ag1": 0.29, "Ag2": 0.31, "Ag3": 0.37, "S1": -1.28, "S2": -0.93, "S3": -1.08}, "mean_basin_volumes_Å3": {"Ag": 20.2, "Ra": 30.0, "Ce": 20.3, "S": 27.0}}, "structure": {"cell": {"a": 14.181, "b": 4.32, "c": 11.234, "beta": 93.86}, "sites": [["Ag", "2a", 0, 0, 0], ["Ag", "4i", 0.0227, 0, 0.2532], ["Ag", "4i", 0.3621, 0, 0.0375], ["Ra", "4i", 0.2496, 0, 0.7125], ["Ce", "2d", 0, 0.5, 0.5], ["S", "4i", 0.1285, 0, 0.4496], ["S", "4i", 0.1582, 0, 0.0917], ["S", "4i", 0.4208, 0, 0.2582]], "relaxed_in": "r²SCAN", "starting_structure": "a guess, made by putting other elements into another crystal's structure, with its cell estimated from like compounds, by learned potentials and a fit to DFT's volumes"}, "ground_state": {"method": "r²SCAN", "program": "our DFT code", "energy_above_hull_meV_per_atom": 0, "magnetic_order": "antiferromagnetic", "kind_of_order_is_decided_in_this_method": false}, "notes_on_the_results": {"notes": ["The remaining notes are on the crystal's structure and ground state.", "The magnetic order is undecided, since the lowest states are too close to rank with confidence.", "Beside the open 4f shell of trivalent Ce, the gap in r²SCAN usually opens at the 4f levels, and one of this size was typically a third of HSE06's in our tests."]}, "run_times": {"this_property": ["Our DFT code, r²SCAN single point with Bader charges (28 atoms, 72 k-points, spin-polarised): 4.5 min on 16 vCPUs (Intel Xeon)."]}}